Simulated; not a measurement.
{"formula": "Cs2Li3AlO4", "space_group": "Ibam", "property": "band gap", "method": {"name": "HSE06, without phonons or spin–orbit coupling, but for the values that name the coupling", "program": "dft", "known_error": "In our tests on crystals other than halides to which it gave 4 to 6 eV, HSE06 missed 14 measured band gaps by 0.4 eV on average, nearly always too narrow, and 28 edges of absorption by as much, either way."}, "notes": ["Coordinates of k are in the reciprocal axes of the conventional cell."], "values": {"band_gap_eV": 5.7, "gap_type": "direct", "valence_top_at": "zone-boundary point k = (0, 0, 1)", "conduction_bottom_at": "zone-boundary point k = (0, 0, 1)", "least_direct_gap_eV": 5.7, "band_gap_with_spin_orbit_eV": 5.7}, "structure": {"cell": {"a": 4.978, "b": 9.873, "c": 11.87}, "sites": [["Cs", "8j", 0.2388, 0.1275, 0], ["Li", "4a", 0, 0, 0.25], ["Li", "8g", 0, 0.2399, 0.25], ["Al", "4b", 0.5, 0, 0.25], ["O", "16k", 0.2231, 0.3868, 0.1786]], "relaxed_in": "r²SCAN", "starting_structure": "a guess, made by putting other elements into another crystal's structure, and relaxing or resizing it with learned potentials"}, "ground_state": {"method": "r²SCAN", "program": "dft", "energy_above_hull_meV_per_atom": 0, "band_gap_eV": 4.76, "magnetic_order": "none"}, "notes_on_the_results": {"notes": ["The conduction bands are as low at Γ, to within 0.01 eV.", "Spin–orbit coupling doesn't change the gap in r²SCAN on this structure, and so is taken not to change HSE06's."]}, "run_times": {"this_property": ["HSE06 single point with band energies (20 atoms, 24 k-points, bands at 2 k-points): 14 s on 16 vCPUs (AMD EPYC).", "r²SCAN+SOC single point with band energies (20 atoms, 45 k-points, with a search for the band edges over many further k-points): 14 s on 16 vCPUs (AMD EPYC).", "Together these used 7.5 vCPU-minutes.", "Of these, the runs added for a study of the band edges with spin–orbit coupling (methods run: r²SCAN+SOC) used 3.7 vCPU-minutes.", "A calculation may also rest on runs that weren't added for it."]}}